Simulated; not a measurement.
{"material": "Fm-3m MgSe(100) on R-3m RbHoS₂(10-11)", "family": "junctions of semiconductors and insulators", "design": {"substrate": "RbHoS2", "film": "MgSe", "fit": 1}, "method": "One abrupt interface between two stoichiometric slabs in vacuum, at 0 K, with the film strained to the substrate. Indices are on the axes of each space group's standard setting. Each crystal was relaxed beforehand in r²SCAN+rVV10 in VASP. The learned potential PET-MAD ranked its faces and endings, and with D3 chose the arrangement, and but for magnetic metals and some other magnets set the film's thinning and inner displacements and each slab's far face, which DFT holds as they are. r²SCAN+rVV10 in our DFT code (PAW, 480 eV, dipole correction) relaxed up to 6 Å on each side of the interface, and the same atoms of each slab alone, for up to three pairs of endings. The values are those of the pair with the highest work of separation less the cost of its two cuts, which is the potential's less what the bare slabs gain in DFT. Band edges are those of the unstrained bulk crystals in HSE06, plus any spin–orbit shift from r²SCAN in VASP, lined up by the atoms' potentials in each slab's middle, and followed to the interface along any field there.", "check_against_measurements": {"summary": "The valence offsets were compared with published measurements on 103 pairs, whatever face was measured, and the conduction offsets on 40, many of them derived from measured gaps. They were 0.91 and 0.93 eV off (root mean square). Half of the valence offsets were within 0.38 eV, but 19 missed by over 1 eV, and the worst by 3.9 eV. Sorted afterwards, those with a face that is said to be made neutral by a partly filled plane, or with a warning of a field, did no better than predicting no change, and those with a gap of over 6 eV were about 1.2 eV off. The work and the dipole are unchecked. About a fifth of the library was added after this comparison: most of its magnets, ordered alloys and semimetals, every crystal of over 24 atoms, and those with Pr, Nd or a noble gas.", "properties": {"valence offset": {"bar": "missed, with a mean error in a change of 0.92 eV, against a bar of 0.35 and 1.76 for predicting no change", "least_change_taken_as_resolved": "0.95 eV"}, "conduction offset": {"bar": "missed, with a mean error in a change of 0.70 eV, against a bar of 0.35 and 1.42 for predicting no change", "least_change_taken_as_resolved": "0.95 eV"}}}, "known_limit": "Where our DFT code holds a lanthanide's 4f shell in the core, it uses pslibrary's PAW files with an added f projector. That projector was set by agreement with VASP, so a repeat in VASP isn't wholly independent. Our DFT code often warns that a k-mesh, which is shifted off Γ, lacks the crystal's symmetry. For 107 bulk crystals with that warning, the HSE06 gaps were within 0.1 eV of VASP's. Its effect on the slabs is untested.", "warnings": ["The 4f electrons of Ho are held in the core, as for a trivalent atom, by pslibrary's PAW files with an added f projector that was set by agreement with VASP.", "Nothing tests how far the two crystals would react in time, or whether this interface could be grown. Other faces, endings or oxygen contents can give very different values."], "caution": "Some of these results are doubtful; see the notes after them.", "substrate": {"formula": "RbHoS2", "space_group": "R-3m", "lattice_lengths_A": [4.022, 4.022, 22.815], "face": "(10-11)", "cells_in_the_ending": 2, "outer_planes_before_relaxing": "Rb, S₂ at 0.8 Å, Ho₂ at 1.7 Å, S₂ at 2.6 Å", "on_the_relaxed_bare_face": "each element's outermost atom lies at a depth of 0.0 Å for Rb, 1.0 Å for S and 2.1 Å for Ho", "hse06_gap_eV": 3.16, "r2scan_rvv10_gap_without_spin_orbit_coupling_eV": 2.62, "spin_orbit_coupling_included": true, "bare_ionisation_energy_eV": 4.75, "bare_electron_affinity_eV": 1.6}, "film": {"formula": "MgSe", "space_group": "Fm-3m", "lattice_lengths_A": [5.451, 5.451, 5.451], "face": "(100)", "cells_in_the_ending": 1, "outer_planes_before_relaxing": "MgSe, MgSe at 2.7 Å", "on_the_relaxed_bare_face": "each element's outermost atom lies at a depth of 0.0 Å for Se and 0.2 Å for Mg", "note": "The lattice lengths are the unstrained crystal's, and the bare levels the strained film's.", "hse06_gap_eV": 2.54, "r2scan_rvv10_gap_without_spin_orbit_coupling_eV": 2.47, "spin_orbit_coupling_included": true, "bare_ionisation_energy_eV": 5.48, "bare_electron_affinity_eV": 2.95}, "fit": "8 cells of MgSe(100) on 4 of RbHoS₂(10-11), with [01-1] along [01-1-1], in 123.8 Å² and 208 atoms; the film is strained by +3.2% and +0.9% in the plane and −0.9% along its normal", "values": {"valence_offset_eV": 0.59, "conduction_offset_eV": -0.03, "work_of_separation_J_per_m2": 0.38, "shortest_distance_across_A": 2.51, "interface_dipole_eV": 1.32, "alignment": "between types I and II, as the two conduction edges are nearly level"}, "standard_errors": {}, "definitions": {"valence_offset_eV": "The film's valence edge less the substrate's.", "conduction_offset_eV": "The film's conduction edge less the substrate's.", "work_of_separation_J_per_m2": "The energy to part the interface into two relaxed slabs, with the film still strained.", "shortest_distance_across_A": "The shortest distance between an atom of the substrate and one of the film.", "interface_dipole_eV": "How far joining raises the film's levels against the substrate's, from where a common vacuum level puts them."}, "search": ["the learned potential PET-MAD, with D3's dispersion, relaxed 32 placings, and has a work of separation of 0.44 J/m² for this one", "RbHoS₂(10-11) is made neutral by a partly filled outer plane, and ends, before relaxing and in 2 cells of its face, in Rb, S₂ at 0.8 Å, Ho₂ at 1.7 Å, S₂ at 2.6 Å", "MgSe ends, before relaxing and in one cell of its face, in MgSe, MgSe at 2.7 Å", "the potential has no spin, and was given Y in place of Ho"], "other_endings": [], "bonding": "shortest distance across 2.51 Å (Mg–S, the film's atom first); contacts within 1.17 times their covalent radii and 0.7 Å of both atoms' shortest: Mg–S 3.2 per nm² at 2.51–2.63 Å, Se–Rb 3.2 per nm² at 3.05–3.52 Å, Se–Ho 2.4 per nm² at 3.11–3.60 Å, Mg–Rb 1.6 per nm² at 3.25–3.63 Å", "structure": {"cell_A": [[-2.011, 7.693, 0.0], [-14.079, -7.693, 0.0], [0.0, 0.0, 53.76]], "symbols": "Rb S S Ho Ho S S Rb Rb S S Ho Ho S S Rb Rb S S Ho Ho S S Rb Rb S S Ho Ho S S Rb Rb S S Ho Ho S S Rb Rb S S Ho Ho S S Rb Rb S S Ho Ho S S Rb Rb S S Ho Ho S S Rb Rb S S Ho Ho S S Rb Rb S S Ho Ho S S Rb Rb S S Ho Ho S S Rb Rb S S Ho Ho S S Rb Mg Se Mg Se Mg Se Mg Se Mg Se Mg Se Mg Se Mg Se Mg Se Mg Se Mg Se Mg Se Mg Se Mg Se Mg Se Mg Se Mg Se Mg Se Mg Se Mg Se Mg Se Mg Se Mg Se Mg Se Mg Se Mg Se Mg Se Mg Se Mg Se Mg Se Mg Se Mg Se Mg Se Mg Se Mg Se Mg Se Mg Se Mg Se Mg Se Mg Se Mg Se Mg Se Mg Se Mg Se Mg Se Mg Se Mg Se Mg Se Mg Se Mg Se Mg Se Mg Se Mg Se Mg Se Mg Se Mg Se", "substrate_atoms": 96, "positions_from_the_learned_potential_A": [[-6.06, 4.8, 7.25], [-2.04, -0.65, 8.27], [-6.0, -0.59, 8.23], [-8.06, 0.69, 9.34], [-4.01, 0.75, 9.39], [-6.05, 2.54, 10.06], [-1.99, 2.48, 10.12], [-3.97, 4.96, 10.81], [-6.08, -2.71, 10.79], [-2.0, 7.47, 11.83], [-4.03, -0.22, 11.84], [-6.04, 1.5, 12.68], [-2.01, 1.48, 12.69], [-4.02, 3.1, 13.62], [-8.04, 3.1, 13.62], [-2.01, 5.59, 14.42], [-4.02, -2.1, 14.42], [-6.03, 0.38, 15.21], [-2.01, 0.38, 15.21], [-4.02, 2.01, 16.14], [-8.04, 2.01, 16.14], [-2.01, 3.63, 17.07], [-6.03, 3.63, 17.07], [-6.03, -1.58, 17.86], [-4.02, 6.12, 17.86], [-4.02, 0.91, 18.66], [-8.04, 0.91, 18.66], [-2.01, 2.53, 19.58], [-6.03, 2.53, 19.58], [-8.04, 4.16, 20.51], [-4.02, 4.16, 20.51], [-4.02, -1.05, 21.3], [-2.01, 6.64, 21.3], [-2.01, 1.43, 22.1], [-6.03, 1.43, 22.1], [-8.05, 3.06, 23.08], [-4.05, 3.08, 23.02], [-6.07, 4.74, 23.99], [-2.01, 4.74, 23.91], [-1.98, -0.49, 24.74], [-6.12, -0.48, 24.83], [-7.99, 1.98, 25.66], [-4.06, 2.09, 25.54], [-6.07, 3.73, 26.53], [-2.02, 3.74, 26.37], [-4.01, 5.25, 27.34], [-6.11, -2.44, 27.43], [-3.87, -0.06, 27.62], [-12.09, -2.89, 7.25], [-10.09, -0.65, 8.27], [-14.05, -0.59, 8.23], [-14.09, -7.01, 9.34], [-12.06, 0.75, 9.39], [-12.08, -5.16, 10.06], [-10.04, 2.48, 10.12], [-10.01, -2.73, 10.81], [-14.13, -2.71, 10.79], [-8.03, -0.22, 11.83], [-12.08, -0.22, 11.84], [-12.07, -6.19, 12.68], [-10.05, 1.48, 12.69], [-10.06, -4.59, 13.62], [-14.08, -4.59, 13.62], [-8.04, -2.1, 14.42], [-12.07, -2.1, 14.42], [-14.08, 0.38, 15.21], [-10.06, 0.38, 15.21], [-12.07, 2.01, 16.14], [-14.08, -5.69, 16.14], [-8.04, -4.06, 17.07], [-12.07, -4.06, 17.07], [-14.08, -1.58, 17.86], [-10.06, -1.58, 17.86], [-12.07, 0.91, 18.66], [-14.08, -6.78, 18.66], [-10.06, 2.53, 19.58], [-12.07, -5.16, 19.58], [-14.08, -3.54, 20.51], [-10.06, -3.54, 20.51], [-12.07, -1.05, 21.3], [-8.04, -1.05, 21.3], [-10.06, 1.43, 22.1], [-12.07, -6.26, 22.1], [-14.06, -4.64, 23.05], [-10.05, -4.63, 23.04], [-12.06, -3.01, 24.01], [-8.03, -3.03, 24.02], [-9.92, -0.57, 24.88], [-14.15, -0.52, 24.85], [-14.17, -5.76, 25.55], [-12.02, 1.9, 25.48], [-12.07, -4.27, 26.49], [-8.02, -4.13, 26.57], [-10.1, -2.74, 27.46], [-14.03, -2.64, 27.36], [-11.95, -0.17, 27.71], [-14.93, -0.65, 46.31], [-2.23, 4.63, 46.51], [-2.23, 4.64, 43.8], [-14.93, -0.65, 43.71], [-14.93, -0.65, 41.04], [-2.24, 4.64, 41.04], [-2.24, 4.64, 38.34], [-14.93, -0.65, 38.34], [-14.93, -0.65, 35.64], [-2.24, 4.64, 35.64], [-2.19, 4.56, 32.93], [-14.96, -0.55, 32.94], [-13.78, -3.71, 29.64], [-2.15, 4.23, 30.3], [-13.92, -4.5, 46.31], [-1.23, 0.79, 46.51], [-1.22, 0.79, 43.8], [-13.92, -4.5, 43.71], [-13.93, -4.5, 41.04], [-1.23, 0.79, 41.04], [-1.23, 0.79, 38.34], [-13.93, -4.5, 38.34], [-13.93, -4.5, 35.64], [-1.23, 0.79, 35.64], [-1.25, 0.72, 32.84], [-13.89, -4.51, 32.93], [-14.93, -0.06, 30.35], [-1.37, 0.47, 30.04], [-4.62, 6.08, 46.31], [-6.0, 3.67, 46.51], [-6.0, 3.68, 43.8], [-4.62, 6.08, 43.71], [-4.62, 6.08, 41.04], [-6.01, 3.68, 41.04], [-6.01, 3.68, 38.34], [-4.62, 6.08, 38.34], [-4.62, 6.08, 35.64], [-6.01, 3.68, 35.64], [-5.99, 3.65, 32.9], [-4.59, 5.95, 32.9], [-3.55, 2.05, 30.53], [-5.97, 3.51, 29.98], [-3.61, 2.24, 46.31], [-5.0, -0.17, 46.51], [-4.99, -0.17, 43.8], [-3.62, 2.23, 43.71], [-3.62, 2.24, 41.04], [-5.0, -0.17, 41.04], [-5.0, -0.17, 38.34], [-3.62, 2.24, 38.34], [-3.62, 2.24, 35.64], [-5.0, -0.17, 35.64], [-4.91, -0.29, 32.97], [-3.63, 2.16, 33.06], [-4.2, 5.66, 29.94], [-5.12, -0.1, 30.4], [-6.38, -2.57, 46.31], [-9.78, 2.71, 46.51], [-9.77, 2.72, 43.8], [-6.38, -2.58, 43.71], [-6.38, -2.57, 41.04], [-9.78, 2.72, 41.04], [-9.78, 2.72, 38.34], [-6.38, -2.57, 38.34], [-6.38, -2.57, 35.64], [-9.78, 2.72, 35.64], [-9.8, 2.77, 33.03], [-6.35, -2.67, 32.84], [-7.38, 1.24, 30.37], [-9.85, 2.5, 29.63], [-7.39, 1.27, 46.31], [-8.77, -1.14, 46.51], [-8.77, -1.13, 43.8], [-7.39, 1.27, 43.71], [-7.39, 1.27, 41.04], [-8.77, -1.13, 41.04], [-8.77, -1.13, 38.34], [-7.39, 1.27, 38.34], [-7.39, 1.27, 35.64], [-8.77, -1.13, 35.64], [-8.62, -1.21, 32.93], [-7.49, 1.32, 32.97], [-6.18, -2.52, 29.95], [-8.63, -1.17, 30.28], [-10.15, -3.53, 46.31], [-11.53, -5.94, 46.51], [-11.53, -5.94, 43.8], [-10.15, -3.54, 43.71], [-10.15, -3.53, 41.04], [-11.54, -5.94, 41.04], [-11.54, -5.94, 38.34], [-10.15, -3.53, 38.34], [-10.15, -3.53, 35.64], [-11.54, -5.94, 35.64], [-11.59, -5.8, 33.07], [-10.16, -3.53, 32.77], [-10.7, 0.23, 30.64], [-11.9, -5.48, 29.36], [-11.16, 0.31, 46.31], [-12.54, -2.1, 46.51], [-12.54, -2.09, 43.8], [-11.16, 0.31, 43.71], [-11.16, 0.31, 41.04], [-12.54, -2.09, 41.04], [-12.54, -2.09, 38.34], [-11.16, 0.31, 38.34], [-11.16, 0.31, 35.64], [-12.54, -2.09, 35.64], [-12.6, -2.12, 32.97], [-11.24, 0.5, 33.04], [-10.04, -3.49, 29.88], [-12.62, -1.56, 30.44]], "relaxed_positions_A": [[-6.06, 4.8, 7.25], [-2.04, -0.65, 8.27], [-6.0, -0.59, 8.23], [-8.06, 0.69, 9.34], [-4.01, 0.75, 9.39], [-6.05, 2.54, 10.06], [-1.99, 2.48, 10.12], [-3.97, 4.96, 10.81], [-6.08, -2.71, 10.79], [-2.0, 7.47, 11.83], [-4.03, -0.22, 11.84], [-6.04, 1.5, 12.68], [-2.01, 1.48, 12.69], [-4.02, 3.1, 13.62], [-8.04, 3.1, 13.62], [-2.01, 5.59, 14.42], [-4.02, -2.1, 14.42], [-6.03, 0.38, 15.21], [-2.01, 0.38, 15.21], [-4.02, 2.01, 16.14], [-8.04, 2.01, 16.14], [-2.01, 3.63, 17.07], [-6.03, 3.63, 17.07], [-6.03, -1.58, 17.86], [-4.02, 6.12, 17.86], [-4.02, 0.91, 18.66], [-8.04, 0.91, 18.66], [-2.01, 2.53, 19.58], [-6.03, 2.53, 19.58], [-8.04, 4.16, 20.51], [-4.02, 4.16, 20.51], [-4.02, -1.05, 21.3], [-2.01, 6.64, 21.3], [-2.01, 1.43, 22.1], [-6.03, 1.43, 22.1], [-8.06, 3.05, 23.05], [-4.04, 3.06, 22.99], [-6.06, 4.73, 23.96], [-2.02, 4.72, 23.87], [-1.97, -0.48, 24.74], [-6.12, -0.49, 24.82], [-8.0, 1.99, 25.6], [-4.05, 2.08, 25.5], [-6.07, 3.73, 26.44], [-2.02, 3.74, 26.3], [-4.02, 5.19, 27.32], [-6.09, -2.48, 27.4], [-3.86, -0.07, 27.61], [-12.09, -2.89, 7.25], [-10.09, -0.65, 8.27], [-14.05, -0.59, 8.23], [-14.09, -7.01, 9.34], [-12.06, 0.75, 9.39], [-12.08, -5.16, 10.06], [-10.04, 2.48, 10.12], [-10.01, -2.73, 10.81], [-14.13, -2.71, 10.79], [-8.03, -0.22, 11.83], [-12.08, -0.22, 11.84], [-12.07, -6.19, 12.68], [-10.05, 1.48, 12.69], [-10.06, -4.59, 13.62], [-14.08, -4.59, 13.62], [-8.04, -2.1, 14.42], [-12.07, -2.1, 14.42], [-14.08, 0.38, 15.21], [-10.06, 0.38, 15.21], [-12.07, 2.01, 16.14], [-14.08, -5.69, 16.14], [-8.04, -4.06, 17.07], [-12.07, -4.06, 17.07], [-14.08, -1.58, 17.86], [-10.06, -1.58, 17.86], [-12.07, 0.91, 18.66], [-14.08, -6.78, 18.66], [-10.06, 2.53, 19.58], [-12.07, -5.16, 19.58], [-14.08, -3.54, 20.51], [-10.06, -3.54, 20.51], [-12.07, -1.05, 21.3], [-8.04, -1.05, 21.3], [-10.06, 1.43, 22.1], [-12.07, -6.26, 22.1], [-14.05, -4.65, 23.02], [-10.05, -4.64, 23.02], [-12.06, -3.03, 23.98], [-8.03, -3.04, 23.99], [-9.92, -0.56, 24.87], [-14.15, -0.52, 24.82], [-14.17, -5.74, 25.52], [-12.02, 1.92, 25.45], [-12.07, -4.25, 26.44], [-8.01, -4.12, 26.5], [-10.09, -2.75, 27.42], [-14.04, -2.64, 27.3], [-11.96, -0.18, 27.69], [-14.92, -0.66, 46.34], [-2.23, 4.62, 46.54], [-2.23, 4.63, 43.83], [-14.93, -0.66, 43.73], [-14.93, -0.66, 41.07], [-2.23, 4.63, 41.07], [-2.23, 4.63, 38.37], [-14.93, -0.66, 38.37], [-14.93, -0.66, 35.67], [-2.23, 4.63, 35.67], [-2.19, 4.56, 32.94], [-14.97, -0.55, 32.95], [-13.78, -3.66, 29.57], [-2.13, 4.2, 30.31], [-13.92, -4.51, 46.34], [-1.22, 0.78, 46.54], [-1.22, 0.79, 43.83], [-13.92, -4.51, 43.73], [-13.92, -4.5, 41.07], [-1.23, 0.78, 41.07], [-1.23, 0.78, 38.37], [-13.92, -4.5, 38.37], [-13.92, -4.5, 35.67], [-1.23, 0.78, 35.67], [-1.26, 0.7, 32.86], [-13.89, -4.52, 32.96], [-14.92, -0.04, 30.35], [-1.38, 0.42, 30.05], [-4.62, 6.07, 46.34], [-6.0, 3.66, 46.54], [-6.0, 3.67, 43.83], [-4.62, 6.07, 43.73], [-4.62, 6.07, 41.07], [-6.0, 3.67, 41.07], [-6.0, 3.67, 38.37], [-4.62, 6.07, 38.37], [-4.62, 6.07, 35.67], [-6.0, 3.67, 35.67], [-5.99, 3.64, 32.9], [-4.59, 5.96, 32.93], [-3.53, 2.03, 30.55], [-5.98, 3.53, 30.03], [-3.61, 2.23, 46.34], [-5.0, -0.18, 46.54], [-4.99, -0.18, 43.83], [-3.61, 2.22, 43.73], [-3.62, 2.23, 41.07], [-5.0, -0.18, 41.07], [-5.0, -0.18, 38.37], [-3.62, 2.23, 38.37], [-3.62, 2.23, 35.67], [-5.0, -0.18, 35.67], [-4.92, -0.29, 32.98], [-3.63, 2.15, 33.08], [-4.19, 5.6, 29.91], [-5.13, -0.08, 30.39], [-6.38, -2.58, 46.34], [-9.77, 2.7, 46.54], [-9.77, 2.71, 43.83], [-6.38, -2.59, 43.73], [-6.38, -2.58, 41.07], [-9.77, 2.71, 41.07], [-9.77, 2.71, 38.37], [-6.38, -2.58, 38.37], [-6.38, -2.58, 35.67], [-9.77, 2.71, 35.67], [-9.8, 2.77, 33.05], [-6.35, -2.67, 32.88], [-7.39, 1.25, 30.38], [-9.86, 2.46, 29.6], [-7.38, 1.26, 46.34], [-8.77, -1.15, 46.54], [-8.76, -1.14, 43.83], [-7.39, 1.26, 43.73], [-7.39, 1.26, 41.07], [-8.77, -1.14, 41.07], [-8.77, -1.14, 38.37], [-7.39, 1.26, 38.37], [-7.39, 1.26, 35.67], [-8.77, -1.14, 35.67], [-8.63, -1.22, 32.94], [-7.49, 1.32, 32.99], [-6.18, -2.51, 29.93], [-8.62, -1.2, 30.27], [-10.15, -3.54, 46.34], [-11.53, -5.95, 46.54], [-11.53, -5.95, 43.83], [-10.15, -3.55, 43.73], [-10.15, -3.54, 41.07], [-11.53, -5.95, 41.07], [-11.53, -5.95, 38.37], [-10.15, -3.54, 38.37], [-10.15, -3.54, 35.67], [-11.53, -5.95, 35.67], [-11.59, -5.82, 33.1], [-10.16, -3.54, 32.78], [-10.68, 0.21, 30.65], [-11.93, -5.45, 29.31], [-11.15, 0.3, 46.34], [-12.54, -2.11, 46.54], [-12.53, -2.1, 43.83], [-11.16, 0.3, 43.73], [-11.16, 0.3, 41.07], [-12.54, -2.1, 41.07], [-12.54, -2.1, 38.37], [-11.16, 0.3, 38.37], [-11.16, 0.3, 35.67], [-12.54, -2.1, 35.67], [-12.6, -2.13, 32.97], [-11.22, 0.48, 33.06], [-10.03, -3.51, 29.83], [-12.63, -1.53, 30.43]], "largest_force_eV_per_A": 0.071}, "notes_on_the_results": {"warnings": ["RbHoS₂'s bare levels, and so the dipole, are those of its partly filled plane, and may be far from a real surface's. So may the line-up, where the crystals hardly bond."]}, "run_times": ["structure search with the learned potential PET-MAD and D3 (208 atoms): 203 s on 16 vCPUs (Intel Xeon).", "r²SCAN+rVV10 potentials and edges of a bulk crystal in our DFT code, 2 runs (2 to 4 atoms): 5 s each on 16 vCPUs (AMD EPYC).", "HSE06 band edges of a bulk crystal in our DFT code (4 atoms): 28 s on 16 vCPUs (Intel Xeon).", "HSE06 band edges of a bulk crystal in our DFT code (2 atoms): 6 s on 16 vCPUs (AMD EPYC).", "r²SCAN+rVV10 relaxation of a slab in our DFT code, 3 runs (96 to 208 atoms): 130 to 720 s each on 16 vCPUs (Intel Xeon).", "r²SCAN+rVV10 single point of a slab in our DFT code, 3 runs (96 to 208 atoms): 88 to 519 s each on 16 vCPUs (AMD EPYC, Intel Xeon)."]}